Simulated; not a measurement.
{"film": "amorphous In–Ga–Zn oxide (In:Ga:Zn = 3:2:1)", "defect": "an added N₂ molecule", "method": "Plane-wave PAW DFT in our DFT code, at the one k-point (¼, ¼, ¼) and at the film's own fixed lattice. r²SCAN found the structures, with the middle of a smooth cutoff at 330 eV in the searches and then at 540 eV. HSE06, DD-PBE0 and HISS are single points at those structures, at 510 eV. DD-PBE0 has 1/ε∞ = 0.267 of exact exchange, by the film's calculated ε∞, and HISS is a double range-separated hybrid. An even number of electrons was relaxed without spin, and then tested for a lower magnetic state in r²SCAN, but not in the hybrids. \"HSE06, relaxed\" is no single point, but has each structure converged again in HSE06. At each charge DFT relaxed starting structures about the site. Where a first round of those gave a form of the wanted sort, with an even number of electrons, a learned potential proposed more. The lowest form of that sort was taken, which needn't be the lowest in the cell. Where hops were searched, it then settled, step by step, into any lower minimum that it reaches with its charge kept, either over less than 0.2 eV or, if that minimum is no hop away, by a way no higher than its lowest hop. The film wasn't annealed about it. Only whole, neutral N₂ was searched. The first starts lay within about 3.5 Å of the chosen O, and were followed wherever they relaxed to. No dispersion correction was added, which would lower a molecule's energy in the film. Its turning and rattling are treated as harmonic vibrations, which is crude in a wide void. A formation energy counts from the free molecule at rest. A site that has no such form, as one that traps nothing, has no value. Two sites that lead to one form count once. Each quantity is over the sites that have it in all the methods shown, if there are at least four, and a method that lacks over a fifth of its sites isn't shown. Any groups are by the metals about the defect's anion, or for a level or a filling about the O that was taken out.", "film's_making": "The film is modelled by 8 cubic, periodic and stoichiometric cells of 174 atoms, with no surface and no hydrogen of their own. A learned potential cooled each from a melt, at 10 K/ps from 1,900 to 700 K, at no pressure. r²SCAN relaxed the cells to zero pressure, though a cube keeps a shear stress of about 1 GPa, and aged them: it put a vacancy (neutral, and +2) or a proton at each O, or a hydride beside each metal atom, relaxed, undid that and relaxed again, and kept any form that was over 0.04 eV lower with no O–O or metal–metal bond. A wider search can still find lower ones. A sputtered or ALD film isn't made so, and its structure may differ.", "known_errors": {"levels": "At 30 sites of ten such defects in three compositions, r²SCAN's search was repeated with up to twice the starts and other random shakes. Of their 55 forms, 51 kept their energy within 0.05 eV. The other four differed by 0.3 to 0.5 eV (20 to 35% of r²SCAN's mean gap), two each way, so a search can miss a lower form. In cells four times as large, relaxed again in r²SCAN at the lower cutoff and with no new search, 55 formation energies moved by 0.13 eV, and 39 levels by 0.12 (root mean squares; both about 9% of that gap). Those of charged added O, of two holes and of two trapped electrons moved by up to 0.5. At the same structures, 16 r²SCAN levels differed in VASP by 0.04 eV, and 47 formation energies by 0.08 (root mean squares; 3 and 6% of that gap)."}, "lab_check": {"levels": "No energy or level of this defect in an amorphous film was compared with a measurement, so those and their trends with composition are unchecked."}, "density_g/cm³": 6.15, "sites": "8 in 8 cells, each an O that was chosen beside its cell's widest void", "of_which_had_their_hops_searched,_and_so_could_settle_lower": 8, "mean_gap_eV": {"r²SCAN": 1.33, "HSE06": 2.41, "DD-PBE0": 3.27, "HISS": 3.34, "HSE06, relaxed": 2.49}, "the formation energy at charge 0, in eV": {"sites": 8, "mean": {"r²SCAN": 1.15, "HSE06": 1.53, "DD-PBE0": 1.5, "HISS": 1.4, "HSE06, relaxed": 1.52}, "standard_deviation": {"r²SCAN": 0.42, "HSE06": 0.45, "DD-PBE0": 0.45, "HISS": 0.48, "HSE06, relaxed": 0.45}, "least": {"r²SCAN": 0.31, "HSE06": 0.63, "DD-PBE0": 0.61, "HISS": 0.51, "HSE06, relaxed": 0.62}, "most": {"r²SCAN": 1.69, "HSE06": 2.11, "DD-PBE0": 2.08, "HISS": 2.03, "HSE06, relaxed": 2.08}}}